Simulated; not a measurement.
{"material": "Pm-3m TiIr₃(100) on Pnma CuSbS₂(001)", "family": "metals on semiconductors and insulators", "design": {"substrate": "CuSbS2", "film": "TiIr3", "fit": 1}, "method": "One abrupt interface between two stoichiometric slabs in vacuum, at 0 K, with the film strained to the substrate. Indices are on the axes of each space group's standard setting. Each crystal was relaxed beforehand in r²SCAN+rVV10 in VASP. The learned potential PET-MAD ranked its faces and endings, and with D3 chose the arrangement, and but for magnetic metals and some other magnets set the film's thinning and inner displacements and each slab's far face, which DFT holds as they are. r²SCAN+rVV10 in our DFT code (PAW, 480 eV, dipole correction) relaxed up to 6 Å on each side of the interface, and the same atoms of each slab alone, for up to three pairs of endings. The values are those of the pair with the highest work of separation less the cost of its two cuts, which is the potential's less what the bare slabs gain in DFT. Band edges are those of the unstrained bulk crystals in HSE06, plus any spin–orbit shift from r²SCAN in VASP, lined up by the atoms' potentials in each slab's middle, and followed to the interface along any field there.", "check_against_measurements": {"summary": "The barriers were compared with published measurements on 249 pairs, whatever face was measured and with a pair's two barriers related by its measured gap, and were 0.45 eV off for electrons and 0.53 for holes (root mean square), with the largest misses on wide gaps. Their differences between two substrates under one metal beat predicting none, though for electrons only narrowly without the gaps of over 5 eV, but those between two metals on one substrate didn't: they were 0.44 eV off against 0.38, though 70% of those measured at 0.2 eV or more had the right sign. The works were compared with those of 62 pairs, mostly from liquid drops on ceramics or glass and then raised by 28% (the median by which the solid metals' calculated surface energies exceed their liquids' measured surface tensions), and were 0.76 J/m² too high on average, most of all on nitrides, SiC and diamond, and their differences were worse than predicting none (1.04 against 0.54 J/m²). The dipole is unchecked. Where two metals' barriers were calculated to differ by 0.65 eV or more, the measured difference was typically a third of that, so a ranking of metals is the calculation's, and may not hold in real contacts. The 25 electron barriers that were calculated at 0.6 eV or less, with 1.5 eV or more for holes, were 0.5 eV too low on average. About a fifth of the library was added after this comparison: most of its magnets, ordered alloys and semimetals, every crystal of over 24 atoms, and those with Pr, Nd or a noble gas. Eleven electron barriers with those metals, seven of them Cr's, were then 0.77 eV off, or 0.43 without Cr on BN, which was 2.2 eV too low. Three more were stopped unfinished.", "properties": {"electron barrier": {"bar": "missed, with an error in a change of substrate of 0.63 eV, against a bar of 0.40 and 1.31 for predicting no change", "least_change_taken_as_resolved": "0.65 eV"}, "hole barrier": {"bar": "missed, with an error in a change of substrate of 0.80 eV, against a bar of 0.40 and 1.71 for predicting no change", "least_change_taken_as_resolved": "0.8 eV"}}, "failed": {"a barrier's change between two metals on one substrate": "an error of 0.44 eV, against a bar of 0.40 and 0.38 for predicting no change", "work of separation": "an error in a change of 1.04 J/m², against a bar of 0.45 and 0.54 for predicting no change"}}, "known_limit": "Against measurements of liquid metals on crystals with a gap, this method's works of separation did worse than predicting no change. They are those of ideal, clean faces, and can be many times the measured ones, above all on diamond, SiC and nitrides.", "warnings": ["Nothing tests how far the two crystals would react in time, or whether this interface could be grown. Other faces, endings or oxygen contents can give very different values."], "caution": "Some of these results are doubtful; see the notes after them.", "substrate": {"formula": "CuSbS2", "space_group": "Pnma", "lattice_lengths_A": [6.042, 3.769, 14.415], "face": "(001)", "cells_in_the_ending": 1, "outer_planes_before_relaxing": "CuS, S at 1.2 Å, Sb at 1.7 Å", "on_the_relaxed_bare_face": "each element's outermost atom lies at a depth of 0.0 Å for S, 0.6 Å for Cu and 1.6 Å for Sb", "hse06_gap_eV": 1.64, "r2scan_rvv10_gap_without_spin_orbit_coupling_eV": 1.0, "spin_orbit_coupling_included": true, "bare_ionisation_energy_eV": 5.86, "bare_electron_affinity_eV": 4.22}, "film": {"formula": "TiIr3", "space_group": "Pm-3m", "lattice_lengths_A": [3.841, 3.841, 3.841], "face": "(100)", "cells_in_the_ending": 1, "outer_planes_before_relaxing": "TiIr, Ir₂ at 1.9 Å", "on_the_relaxed_bare_face": "each element's outermost atom lies at a depth of 0.0 Å for Ir and 0.1 Å for Ti", "note": "The lattice lengths are the unstrained crystal's, and the bare levels the strained film's.", "bare_work_function_eV": 5.08}, "fit": "3 cells of TiIr₃(100) on 2 of CuSbS₂(001), with [010] along [010], in 45.5 Å² and 100 atoms; the film is strained by +4.9% and −1.9% in the plane and −0.9% along its normal", "values": {"electron_barrier_eV": 0.48, "hole_barrier_eV": 1.16, "work_of_separation_J_per_m2": 2.95, "shortest_distance_across_A": 2.29, "interface_dipole_eV": 0.38}, "standard_errors": {}, "definitions": {"electron_barrier_eV": "The substrate's conduction edge less the Fermi level.", "hole_barrier_eV": "The Fermi level less the substrate's valence edge.", "work_of_separation_J_per_m2": "The energy to part the interface into two relaxed slabs, with the film still strained.", "shortest_distance_across_A": "The shortest distance between an atom of the substrate and one of the film.", "interface_dipole_eV": "How far joining raises the film's levels against the substrate's, from where a common vacuum level puts them."}, "search": ["the learned potential PET-MAD, with D3's dispersion, relaxed 32 placings of 4 pairs of endings, and has a work of separation of 2.90 J/m² for this one", "CuSbS₂ ends, before relaxing and in one cell of its face, in CuS, S at 1.2 Å, Sb at 1.7 Å", "TiIr₃ ends, before relaxing and in one cell of its face, in TiIr, Ir₂ at 1.9 Å"], "other_endings": ["in the same DFT with CuSbS₂ ending in Sb, S at 0.5 Å, CuS at 1.6 Å, which ranks 0.15 J/m² behind: electron barrier 1.12 eV, hole barrier 0.52 eV, dipole +0.49 eV and work of separation 2.79 J/m², with a bare ionisation energy of 5.11 eV for CuSbS₂ and Ir–S nearest across (its joined cell's furthest atom, of Cu, moved 2.65 Å; less sure, for charge in r²SCAN's own bands and a rearranged joined cell)", "in the same DFT with CuSbS₂ ending in Sb, S at 0.5 Å, CuS at 1.6 Å and TiIr₃ ending in Ir₂, TiIr at 1.9 Å, which ranks 0.66 J/m² behind: electron barrier 0.93 eV, hole barrier 0.71 eV, dipole +0.75 eV and work of separation 2.32 J/m², with a bare ionisation energy of 5.11 eV for CuSbS₂, a bare work function of 5.14 eV for TiIr₃ and Ir–S nearest across (its joined cell's furthest atom, of Sb, moved 1.01 Å)"], "bonding": "shortest distance across 2.29 Å (Ir–S, the film's atom first); contacts within 1.17 times their covalent radii and 0.7 Å of both atoms' shortest: Ir–S 11.0 per nm² at 2.29–2.41 Å, Ti–S 8.8 per nm² at 2.38–2.75 Å, Ir–Cu 6.6 per nm² at 2.65–2.89 Å, Ti–Cu 4.4 per nm² at 2.66–2.67 Å", "structure": {"cell_A": [[3.769, 0.0, 0.0], [0.0, 12.085, 0.0], [0.0, 0.0, 51.84]], "symbols": "S Cu S Sb Sb S Cu S S Cu S Sb Sb S Cu S S Cu S Sb Sb S Cu S S Cu S Sb Sb S Cu S S Cu S Sb Sb S Cu S S Cu S Sb Sb S Cu S S Cu S Sb Sb S Cu S S Cu S Sb Sb S Cu S Ir Ir Ti Ir Ir Ir Ti Ir Ir Ir Ti Ir Ir Ir Ti Ir Ir Ir Ti Ir Ir Ir Ti Ir Ir Ir Ti Ir Ir Ir Ti Ir Ir Ir Ti Ir", "substrate_atoms": 64, "positions_from_the_learned_potential_A": [[0.94, 2.34, 6.77], [0.94, 4.45, 7.43], [2.83, 5.47, 7.86], [2.83, 1.81, 8.41], [0.94, 4.44, 10.39], [0.94, 0.79, 10.85], [2.83, 1.51, 11.92], [2.83, 3.78, 12.01], [2.83, 0.76, 14.07], [2.83, 4.53, 14.16], [0.94, 3.77, 15.24], [0.94, 1.37, 15.73], [2.83, 4.67, 17.56], [2.83, 2.27, 18.04], [0.94, 1.52, 19.13], [0.94, 5.28, 19.21], [0.94, 2.26, 21.28], [0.94, 4.54, 21.37], [2.83, 5.29, 22.45], [2.83, 1.65, 22.93], [0.94, 4.39, 24.77], [0.94, 0.75, 25.25], [2.83, 1.51, 26.33], [2.83, 3.78, 26.42], [2.83, 0.76, 28.49], [2.83, 4.53, 28.57], [0.94, 3.72, 29.47], [0.95, 1.34, 30.18], [0.96, 4.25, 31.94], [2.85, 2.55, 34.22], [0.97, 1.84, 32.91], [2.85, 6.15, 34.14], [0.94, 8.39, 6.77], [0.94, 10.49, 7.43], [2.83, 11.51, 7.86], [2.83, 7.85, 8.41], [0.94, 10.48, 10.39], [0.94, 6.83, 10.85], [2.83, 7.55, 11.92], [2.83, 9.82, 12.01], [2.83, 6.8, 14.07], [2.83, 10.57, 14.16], [0.94, 9.82, 15.24], [0.94, 7.41, 15.73], [2.83, 10.71, 17.56], [2.83, 8.31, 18.04], [0.94, 7.56, 19.13], [0.94, 11.33, 19.21], [0.94, 8.31, 21.28], [0.94, 10.58, 21.37], [2.83, 11.33, 22.45], [2.83, 7.69, 22.93], [0.94, 10.43, 24.77], [0.94, 6.79, 25.25], [2.83, 7.55, 26.33], [2.83, 9.82, 26.42], [2.83, 6.8, 28.49], [2.83, 10.57, 28.57], [0.94, 9.81, 29.63], [0.94, 7.38, 30.16], [2.86, 10.95, 31.71], [2.84, 8.65, 32.5], [0.96, 8.61, 33.82], [0.96, 11.61, 33.49], [2.85, 10.56, 45.07], [0.97, 0.48, 45.03], [2.85, 0.49, 43.27], [0.97, 10.56, 43.28], [2.85, 10.56, 41.36], [0.97, 0.49, 41.34], [2.85, 0.47, 39.5], [0.97, 10.55, 39.42], [2.85, 10.54, 37.48], [0.97, 0.48, 37.53], [2.85, 0.49, 35.76], [0.97, 10.59, 35.56], [2.85, 6.53, 45.07], [0.97, 8.54, 45.03], [2.85, 8.55, 43.27], [0.97, 6.53, 43.28], [2.85, 6.53, 41.36], [0.97, 8.54, 41.34], [2.85, 8.55, 39.48], [0.97, 6.53, 39.45], [2.85, 6.56, 37.51], [0.97, 8.56, 37.5], [2.85, 8.52, 35.67], [0.96, 6.59, 35.61], [2.85, 2.5, 45.07], [0.97, 4.51, 45.03], [2.85, 4.52, 43.27], [0.97, 2.5, 43.28], [2.85, 2.5, 41.36], [0.97, 4.52, 41.34], [2.85, 4.53, 39.51], [0.97, 2.5, 39.47], [2.85, 2.46, 37.58], [0.97, 4.52, 37.56], [2.85, 4.48, 35.81], [0.97, 2.5, 35.72]], "relaxed_positions_A": [[0.94, 2.34, 6.77], [0.94, 4.45, 7.43], [2.83, 5.47, 7.86], [2.83, 1.81, 8.41], [0.94, 4.44, 10.39], [0.94, 0.79, 10.85], [2.83, 1.51, 11.92], [2.83, 3.78, 12.01], [2.83, 0.76, 14.07], [2.83, 4.53, 14.16], [0.94, 3.77, 15.24], [0.94, 1.37, 15.73], [2.83, 4.67, 17.56], [2.83, 2.27, 18.04], [0.94, 1.52, 19.13], [0.94, 5.28, 19.21], [0.94, 2.26, 21.28], [0.94, 4.54, 21.37], [2.83, 5.29, 22.45], [2.83, 1.65, 22.93], [0.94, 4.39, 24.77], [0.94, 0.75, 25.25], [2.83, 1.51, 26.33], [2.83, 3.78, 26.42], [2.83, 0.76, 28.49], [2.83, 4.53, 28.57], [0.94, 3.71, 29.5], [0.95, 1.32, 30.22], [0.96, 4.21, 31.94], [2.85, 2.54, 34.29], [0.97, 1.83, 32.96], [2.85, 6.23, 34.22], [0.94, 8.39, 6.77], [0.94, 10.49, 7.43], [2.83, 11.51, 7.86], [2.83, 7.85, 8.41], [0.94, 10.48, 10.39], [0.94, 6.83, 10.85], [2.83, 7.55, 11.92], [2.83, 9.82, 12.01], [2.83, 6.8, 14.07], [2.83, 10.57, 14.16], [0.94, 9.82, 15.24], [0.94, 7.41, 15.73], [2.83, 10.71, 17.56], [2.83, 8.31, 18.04], [0.94, 7.56, 19.13], [0.94, 11.33, 19.21], [0.94, 8.31, 21.28], [0.94, 10.58, 21.37], [2.83, 11.33, 22.45], [2.83, 7.69, 22.93], [0.94, 10.43, 24.77], [0.94, 6.79, 25.25], [2.83, 7.55, 26.33], [2.83, 9.82, 26.42], [2.83, 6.8, 28.49], [2.83, 10.57, 28.57], [0.94, 9.79, 29.53], [0.94, 7.43, 30.16], [2.85, 10.97, 31.78], [2.84, 8.67, 32.5], [0.96, 8.6, 33.86], [0.96, 11.61, 33.6], [2.85, 10.55, 45.1], [0.97, 0.47, 45.06], [2.85, 0.48, 43.3], [0.96, 10.55, 43.31], [2.85, 10.55, 41.39], [0.96, 0.48, 41.37], [2.85, 0.45, 39.54], [0.96, 10.54, 39.49], [2.85, 10.54, 37.51], [0.96, 0.46, 37.57], [2.85, 0.47, 35.82], [0.96, 10.56, 35.64], [2.85, 6.52, 45.1], [0.97, 8.53, 45.06], [2.85, 8.54, 43.3], [0.96, 6.52, 43.31], [2.85, 6.52, 41.39], [0.96, 8.53, 41.37], [2.85, 8.55, 39.52], [0.96, 6.52, 39.51], [2.85, 6.54, 37.56], [0.96, 8.54, 37.56], [2.85, 8.52, 35.75], [0.96, 6.56, 35.68], [2.85, 2.49, 45.1], [0.97, 4.5, 45.06], [2.85, 4.51, 43.3], [0.96, 2.49, 43.31], [2.85, 2.49, 41.39], [0.96, 4.5, 41.37], [2.85, 4.52, 39.55], [0.96, 2.5, 39.53], [2.85, 2.47, 37.61], [0.96, 4.51, 37.59], [2.85, 4.5, 35.86], [0.96, 2.48, 35.77]], "largest_force_eV_per_A": 0.026}, "notes_on_the_results": {"warnings": ["The joined cell has rearranged, moving an atom of S in CuSbS₂ by 2.2 Å, and another search could end elsewhere.", "The crystals have begun to react or mix, and the values include that. These atoms have lost at least half of their shortest bonds to their own crystal, and are bonded to the other: 1 S of CuSbS₂ (from Sb to Ti)."]}, "run_times": ["structure search with the learned potential PET-MAD and D3 (100 atoms): 184 s on 16 vCPUs (Intel Xeon).", "r²SCAN+rVV10 potentials and edges of a bulk crystal in our DFT code (16 atoms): 7 s on 16 vCPUs (AMD EPYC).", "HSE06 band edges of a bulk crystal in our DFT code (16 atoms): 11 s on 16 vCPUs (AMD EPYC).", "r²SCAN+rVV10 relaxation of a slab in our DFT code, 7 runs (36 to 100 atoms): 37 to 613 s each on 16 vCPUs (AMD EPYC, Intel Xeon).", "r²SCAN+rVV10 single point of a slab in our DFT code, 3 runs (100 atoms): 168 to 242 s each on 60 vCPUs (AMD EPYC, Intel Xeon).", "r²SCAN+rVV10 single point of a slab in our DFT code, 4 runs (36 to 64 atoms): 80 to 147 s each on 16 vCPUs (AMD EPYC, Intel Xeon)."]}